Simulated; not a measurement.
{"formula": "YIr2In5", "space_group": "Immm", "property": "orbital make-up of the electronic states", "method": {"name": "r²SCAN, with Löwdin's projections of the states", "program": "our DFT code", "known_error": "In our tests on 61 crystals, our DFT code and VASP agreed within 0.05 eV on a centre and 1 point on a share nine times in ten, but another choice of orbitals often changes a share by 10 to 60% of itself, and typically moves a centre by 0.1 eV, or by 0.3 for an early metal's d and 0.7 for a metal's p."}, "notes": ["Our DFT code projects the states on free atoms' orbitals, made orthogonal by Löwdin's method, and our own script averages over energy, so counts and shares are approximate.", "A shell's centre is the mean energy of the middle 80% of its filled states, over all its element's atoms, and its marks are the means around their 10% and 90% points. Its count includes its share of the bonds, so a formally empty shell has one too.", "Energies are from the Fermi level, and states are counted down to −12 eV, or −17 for Y 4d, In 5s and In 5p. A shell may have gaps between its marks, so its centre is a mean and needn't be a level. Weight in a distant band can pull a mark far out, and the centre too.", "Densities of states are of both spins, and are converged to about 5%, except beside narrow peaks and in dips. Those at the Fermi level are averaged over about 0.1 eV, so beside a steep edge they take in its tail.", "The rest of the states lies in shells that aren't named, such as most elements' outer s, or in no orbital, as between the atoms. Most metals' empty p shells aren't projected on, so their neighbours' counts and shares take in part of that weight.", "The d shell of Y is wide enough to take in part of the neighbours' states, so its weight in the filled states and at the Fermi level can be too high.", "These states are calculated without spin–orbit coupling, which would split In 5p and Ir 5d."], "values": {"filled_shells": {"Y 4d": {"electrons_per_atom": 1.8, "centre_eV": -2.28, "lower_mark_eV": -5.4, "upper_mark_eV": -0.5}, "Ir 5d": {"electrons_per_atom": 8.2, "centre_eV": -2.39, "lower_mark_eV": -4.0, "upper_mark_eV": -1.0}, "In 5s": {"electrons_per_atom": 1.0, "centre_eV": -6.1, "lower_mark_eV": -9.5, "upper_mark_eV": -2.3}, "In 5p": {"electrons_per_atom": 2.1, "centre_eV": -3.72, "lower_mark_eV": -8.1, "upper_mark_eV": -0.7}}, "states_at_the_fermi_level_per_eV_per_atom": 0.36, "mean_states_per_eV_per_atom_in_ranges_from_the_fermi_level": {"−1.5 to 0 eV": 0.57, "−0.3 to 0 eV": 0.4, "0 to 0.3 eV": 0.33, "0 to 1.5 eV": 0.36}, "shares_at_the_fermi_level_percent": {"In 5p": 46, "Ir 5d": 28, "Y 4d": 11, "In 5s": 6, "the rest": 9}, "states_at_the_fermi_level_per_eV_per_atom_of_its_element": {"Y 4d": 0.3, "Ir 5d": 0.4, "In 5s": 0.036, "In 5p": 0.26}}, "structure": {"cell": {"a": 3.963, "b": 8.584, "c": 10.213}, "sites": [["Y", "2a", 0, 0, 0], ["Ir", "4j", 0.5, 0, 0.2352], ["In", "2d", 0.5, 0, 0.5], ["In", "8l", 0, 0.1967, 0.3467]], "relaxed_in": "r²SCAN", "starting_structure": "a guess, made by putting other elements into a known structure and scaling its cell"}, "ground_state": {"method": "r²SCAN", "program": "our DFT code", "energy_above_hull_meV_per_atom": 97, "magnetic_order": "none"}, "notes_on_the_results": {"notes": ["Within 1.5 eV of the Fermi level the density of states, per eV and atom and averaged over about 0.1 eV, is highest (0.78) at −1.20 eV. Within 1.5 eV of the Fermi level it is lowest (0.28) at +1.35 eV."]}, "run_times": {"this_property": ["Our DFT code, r²SCAN single point with density of states (8 atoms, 10×10×10 k-mesh, 18×18×18 k-mesh for the density of states): 50 s on 16 vCPUs (AMD EPYC)."]}}